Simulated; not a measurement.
{"formula": "Au2F5", "space_group": "P-1", "property": "effective masses", "method": {"name": "r²SCAN without spin–orbit coupling or phonons, as the bare bands' conductivity masses, averaged over each edge's carriers at 300 K", "program": "The DFT code and BoltzTraP2 26.3.1"}, "notes": ["A carrier's mass is the harmonic mean over directions.", "The distance to the next band is the least at one k-point, among the states within 0.1 eV of the edge.", "A density-of-states mass is that of one band with both spins which would hold as many carriers.", "Spin–orbit coupling on its heavy atoms can change the masses markedly.", "The moments are held in their order, which a real crystal may have lost at 300 K. Another order, even of nearly the same energy, can halve or double a heavy mass.", "Coordinates of k are in the reciprocal axes of the conventional cell.", "The remaining notes are on the crystal's structure and ground state.", "r²SCAN can choose the wrong magnetic order, or give one to a crystal that really has none."], "caution": "Some of these results are doubtful; see the notes after them.", "structure": {"cell": {"a": 5.16, "b": 7.673, "c": 11.523, "alpha": 91.6, "beta": 91.29, "gamma": 68.69}, "sites": [["Au", "1a", 0, 0, 0], ["Au", "1b", 0, 0, 0.5], ["Au", "1c", 0, 0.5, 0], ["Au", "1g", 0, 0.5, 0.5], ["Au", "2i", 0.4301, 0.2298, 0.2304], ["Au", "2i", 0.4468, 0.7437, 0.2521], ["F", "2i", 0.032, 0.8237, 0.8732], ["F", "2i", 0.1095, 0.7434, 0.5568], ["F", "2i", 0.0685, 0.8957, 0.341], ["F", "2i", 0.1865, 0.7847, 0.099], ["F", "2i", 0.2083, 0.412, 0.8447], ["F", "2i", 0.3233, 0.3207, 0.5947], ["F", "2i", 0.311, 0.4577, 0.3243], ["F", "2i", 0.385, 0.3808, 0.0896], ["F", "2i", 0.5264, 0.9168, 0.6337], ["F", "2i", 0.4515, 0.996, 0.8646]], "relaxed_in": "r²SCAN", "starting_structure": "a guess, made by putting other elements into another crystal's structure, and relaxing or resizing it with learned potentials"}, "values": {"electron_mass_mₑ": 3.1, "electron_masses_by_direction_mₑ": {"at 2° from the normal to the ac plane": 1.5, "at 4° from a": 3.9, "at 3° from the normal to the ab plane": 26}, "electron_density_of_states_mass_mₑ": 2.7, "effective_density_of_conduction_states_at_300_K_per_cm3": 1.1e+20, "conduction_bottom_at": "zone-boundary point k = (0, 0, 0.5)", "distance_to_the_next_conduction_band_of_its_spin_eV": 0.48, "distance_to_the_conduction_bottom_of_the_other_spin_eV": 0.16, "hole_mass_mₑ": 2.3, "hole_masses_by_direction_mₑ": {"at 11° from c": 1.2, "at 22° from the normal to the bc plane": 3.4, "at 11° from [110]": 6.6}, "hole_density_of_states_mass_mₑ": 1.9, "effective_density_of_valence_states_at_300_K_per_cm3": 6.5e+19, "valence_top_at": "Γ", "distance_to_the_next_valence_band_of_its_spin_eV": 0.15, "distance_to_the_valence_top_of_the_other_spin_eV": 0.07}, "ground_state": {"method": "r²SCAN", "program": "dft", "energy_above_hull_meV_per_atom": 21, "magnetic_order": "ferrimagnetic"}, "notes_on_the_results": {"notes": ["HSE06 puts the conduction bottom at Γ, so the electrons' masses may differ from these.", "The gap of these bands, 0.45 eV, is well under HSE06's, 1.64, so their edges may be other states than the real ones, or have other shapes.", "The remaining notes are on the crystal's structure and ground state.", "The crystal's relaxation moved far from the starting structure.", "Its opposed Au moments are equal, as in an antiferromagnet, and it counts as ferrimagnetic only because no symmetry relates their sites.", "Without a U, the gap in r²SCAN of a compound with moments on an open d shell can be several times too narrow."], "on_the_method": {"known_error": "We have no test on magnets or on bands as narrow as its electrons', whose masses depend strongly on the functional, and whose real carriers often hop as small polarons."}}, "run_times": {"this_property": ["r²SCAN single point with band energies, 5 runs (28 atoms, 112 k-points, spin-polarised): from 45 s (bands at 71 k-points) to 2.8 min (bands at 320 k-points) on 16 vCPUs, summing to 11 min.", "BoltzTraP2, band interpolation and Boltzmann transport (28 atoms, 8 bands, 597 irreducible k-points): 6 s on 4 vCPUs (AMD EPYC).", "Together these used 2.8 vCPU-hours."]}}